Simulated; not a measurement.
{"material": "Pm-3m Ti₃AlC(100) on P-42m AgIn₅Se₈(001)", "family": "metals on semiconductors and insulators", "design": {"substrate": "AgIn5Se8", "film": "Ti3AlC", "fit": 1}, "method": "One abrupt interface between two stoichiometric slabs in vacuum, at 0 K, with the film strained to the substrate. Indices are on the axes of each space group's standard setting. Each crystal was relaxed beforehand in r²SCAN+rVV10 in VASP. The learned potential PET-MAD ranked its faces and endings, and with D3 chose the arrangement, and but for magnetic metals and some other magnets set the film's thinning and inner displacements and each slab's far face, which DFT holds as they are. r²SCAN+rVV10 in our DFT code (PAW, 480 eV, dipole correction) relaxed up to 6 Å on each side of the interface, and the same atoms of each slab alone, for up to three pairs of endings. The values are those of the pair with the highest work of separation less the cost of its two cuts, which is the potential's less what the bare slabs gain in DFT. Band edges are those of the unstrained bulk crystals in HSE06, plus any spin–orbit shift from r²SCAN in VASP, lined up by the atoms' potentials in each slab's middle, and followed to the interface along any field there.", "check_against_measurements": {"summary": "The barriers were compared with published measurements on 249 pairs, whatever face was measured and with a pair's two barriers related by its measured gap, and were 0.45 eV off for electrons and 0.53 for holes (root mean square), with the largest misses on wide gaps. Their differences between two substrates under one metal beat predicting none, though for electrons only narrowly without the gaps of over 5 eV, but those between two metals on one substrate didn't: they were 0.44 eV off against 0.38, though 70% of those measured at 0.2 eV or more had the right sign. The works were compared with those of 62 pairs, mostly from liquid drops on ceramics or glass and then raised by 28% (the median by which the solid metals' calculated surface energies exceed their liquids' measured surface tensions), and were 0.76 J/m² too high on average, most of all on nitrides, SiC and diamond, and their differences were worse than predicting none (1.04 against 0.54 J/m²). The dipole is unchecked. Where two metals' barriers were calculated to differ by 0.65 eV or more, the measured difference was typically a third of that, so a ranking of metals is the calculation's, and may not hold in real contacts. The 25 electron barriers that were calculated at 0.6 eV or less, with 1.5 eV or more for holes, were 0.5 eV too low on average. About a fifth of the library was added after this comparison: most of its magnets, ordered alloys and semimetals, every crystal of over 24 atoms, and those with Pr, Nd or a noble gas. Eleven electron barriers with those metals, seven of them Cr's, were then 0.77 eV off, or 0.43 without Cr on BN, which was 2.2 eV too low. Three more were stopped unfinished.", "properties": {"electron barrier": {"bar": "missed, with an error in a change of substrate of 0.63 eV, against a bar of 0.40 and 1.31 for predicting no change", "least_change_taken_as_resolved": "0.65 eV"}, "hole barrier": {"bar": "missed, with an error in a change of substrate of 0.80 eV, against a bar of 0.40 and 1.71 for predicting no change", "least_change_taken_as_resolved": "0.8 eV"}}, "failed": {"a barrier's change between two metals on one substrate": "an error of 0.44 eV, against a bar of 0.40 and 0.38 for predicting no change", "work of separation": "an error in a change of 1.04 J/m², against a bar of 0.45 and 0.54 for predicting no change"}}, "known_limit": "Against measurements of liquid metals on crystals with a gap, this method's works of separation did worse than predicting no change. They are those of ideal, clean faces, and can be many times the measured ones, above all on diamond, SiC and nitrides.", "warnings": ["Nothing tests how far the two crystals would react in time, or whether this interface could be grown. Other faces, endings or oxygen contents can give very different values."], "caution": "Some of these results are doubtful; see the notes after them.", "substrate": {"formula": "AgIn5Se8", "space_group": "P-42m", "lattice_lengths_A": [5.809, 5.809, 11.733], "face": "(001)", "cells_in_the_ending": 2, "outer_planes_before_relaxing": "Ag, Se₄ at 1.4 Å, In₄ at 2.9 Å", "on_the_relaxed_bare_face": "each element's outermost atom lies at a depth of 0.0 Å for Ag, 0.1 Å for Se and 1.7 Å for In", "hse06_gap_eV": 1.18, "r2scan_rvv10_gap_without_spin_orbit_coupling_eV": 0.64, "spin_orbit_coupling_included": true, "bare_ionisation_energy_eV": 6.03, "bare_electron_affinity_eV": 4.85}, "film": {"formula": "Ti3AlC", "space_group": "Pm-3m", "lattice_lengths_A": [4.163, 4.163, 4.163], "face": "(100)", "cells_in_the_ending": 1, "outer_planes_before_relaxing": "Ti₂C, TiAl at 2.1 Å", "on_the_relaxed_bare_face": "each element's outermost atom lies at a depth of 0.0 Å for C, 0.3 Å for Ti and 2.3 Å for Al", "note": "The lattice lengths are the unstrained crystal's, and the bare levels the strained film's.", "bare_work_function_eV": 4.45}, "fit": "4 cells of Ti₃AlC(100) on 2 of AgIn₅Se₈(001), with [011] along [010], in 67.5 Å² and 116 atoms; the film is strained by −1.3% and −1.3% in the plane and +1.1% along its normal", "values": {"electron_barrier_eV": 0.57, "hole_barrier_eV": 0.62, "work_of_separation_J_per_m2": 2.33, "shortest_distance_across_A": 2.58, "interface_dipole_eV": -0.97}, "standard_errors": {}, "definitions": {"electron_barrier_eV": "The substrate's conduction edge less the Fermi level.", "hole_barrier_eV": "The Fermi level less the substrate's valence edge.", "work_of_separation_J_per_m2": "The energy to part the interface into two relaxed slabs, with the film still strained.", "shortest_distance_across_A": "The shortest distance between an atom of the substrate and one of the film.", "interface_dipole_eV": "How far joining raises the film's levels against the substrate's, from where a common vacuum level puts them."}, "search": ["the learned potential PET-MAD, with D3's dispersion, relaxed 32 placings of 2 pairs of endings, and has a work of separation of 2.62 J/m² for this one", "AgIn₅Se₈(001) is made neutral by a partly filled outer plane, and ends, before relaxing and in 2 cells of its face, in Ag, Se₄ at 1.4 Å, In₄ at 2.9 Å", "Ti₃AlC ends, before relaxing and in one cell of its face, in Ti₂C, TiAl at 2.1 Å"], "other_endings": ["in the same DFT with Ti₃AlC ending in TiAl, Ti₂C at 2.1 Å, which ranks 0.73 J/m² behind: electron barrier 0.42 eV, hole barrier 0.76 eV, dipole −1.37 eV and work of separation 1.59 J/m², with a bare work function of 3.89 eV for Ti₃AlC and Al–Se nearest across (its joined cell's furthest atom, of Ag, moved 1.97 Å; less sure, for a rearranged joined cell)"], "bonding": "shortest distance across 2.58 Å (Ti–Se, the film's atom first); contacts within 1.17 times their covalent radii and 0.7 Å of both atoms' shortest: Ti–Se 23.7 per nm² at 2.58–2.62 Å", "structure": {"cell_A": [[0.0, 5.809, 0.0], [-11.618, 0.0, 0.0], [0.0, 0.0, 48.0]], "symbols": "Ag Se Se Se Se In In In In Se Se Se Se In In Se Se Se Se In In In In Se Se Se Se Ag Ag Se Se Se Se In In In In Se Se Se Se In In Se Se Se Se In In In In Se Se Se Se Ag Ti Al Ti Ti C Ti Al Ti Ti C Ti Al Ti Ti C Ti Al Ti Ti C Ti Al Ti Ti C Ti Al Ti Ti C Ti Al Ti Ti C Ti Al Ti Ti C Ti Al Ti Ti C Ti Al Ti Ti C Ti Al Ti Ti C Ti Al Ti Ti C", "substrate_atoms": 56, "positions_from_the_learned_potential_A": [[-0.0, 0.0, 6.9], [-1.73, 1.73, 7.1], [-4.37, 4.37, 7.04], [-7.25, 1.46, 7.04], [-9.89, 4.08, 7.1], [-11.62, 2.91, 8.65], [-3.01, 5.8, 8.6], [-5.81, 2.91, 8.54], [-8.6, 0.02, 8.6], [-1.34, 4.53, 10.27], [-4.52, 1.35, 10.3], [-7.1, 4.46, 10.3], [-10.28, 1.29, 10.27], [-2.9, 2.9, 11.61], [-8.71, 2.9, 11.61], [-1.31, 1.31, 12.91], [-4.5, 4.5, 12.91], [-7.11, 1.31, 12.91], [-10.31, 4.5, 12.91], [-2.9, 0.0, 14.6], [0.0, 2.9, 14.6], [-8.71, 0.0, 14.6], [-5.81, 2.9, 14.6], [-1.6, 4.21, 16.11], [-4.21, 1.6, 16.11], [-7.41, 4.21, 16.11], [-10.02, 1.6, 16.11], [0.0, 0.0, 17.47], [-5.81, 0.0, 17.47], [-1.6, 1.6, 18.84], [-4.21, 4.21, 18.84], [-7.41, 1.6, 18.84], [-10.02, 4.21, 18.84], [0.0, 2.9, 20.35], [-2.9, 0.0, 20.35], [-5.81, 2.9, 20.35], [-8.71, 0.0, 20.35], [-1.31, 4.5, 22.03], [-4.5, 1.31, 22.03], [-7.11, 4.5, 22.03], [-10.31, 1.31, 22.03], [-2.9, 2.9, 23.34], [-8.71, 2.9, 23.34], [-1.51, 1.41, 25.0], [-4.21, 4.1, 25.21], [-7.26, 1.61, 25.05], [-9.86, 4.32, 25.19], [-3.93, 0.89, 26.14], [-1.0, 4.11, 26.18], [-10.0, 1.28, 26.23], [-6.9, 4.13, 26.07], [-2.83, 0.04, 28.93], [-5.81, 2.95, 28.92], [-8.72, 0.08, 28.94], [-11.59, 2.95, 28.94], [-6.25, 0.51, 27.6], [-5.78, 0.05, 41.1], [-5.78, 2.95, 41.03], [-4.32, 4.4, 39.06], [-7.23, 4.4, 39.06], [-5.78, 0.04, 39.06], [-5.78, 0.04, 36.97], [-5.78, 2.95, 36.96], [-4.33, 4.4, 34.9], [-7.23, 4.4, 34.9], [-5.78, 0.04, 34.88], [-5.77, 0.04, 32.81], [-5.78, 2.95, 32.77], [-4.32, 4.41, 30.52], [-7.23, 4.41, 30.55], [-5.77, 0.04, 30.73], [-11.59, 0.05, 41.1], [-11.59, 2.95, 41.03], [-10.13, 4.4, 39.06], [-1.42, 4.4, 39.06], [-11.59, 0.04, 39.06], [-11.59, 0.04, 36.97], [-11.59, 2.95, 36.96], [-10.13, 4.41, 34.9], [-1.42, 4.4, 34.9], [-11.59, 0.04, 34.88], [-11.59, 0.05, 32.82], [-11.59, 2.95, 32.78], [-10.13, 4.41, 30.54], [-1.41, 4.4, 30.57], [-11.59, 0.05, 30.76], [-8.68, 2.95, 41.1], [-8.68, 0.05, 41.03], [-7.23, 1.5, 39.06], [-10.14, 1.5, 39.06], [-8.68, 2.95, 39.06], [-8.68, 2.95, 36.97], [-8.68, 0.05, 36.96], [-7.23, 1.5, 34.9], [-10.14, 1.5, 34.9], [-8.68, 2.95, 34.89], [-8.68, 2.96, 32.82], [-8.68, 0.05, 32.78], [-7.23, 1.5, 30.58], [-10.14, 1.51, 30.58], [-8.69, 2.96, 30.76], [-2.87, 2.95, 41.1], [-2.87, 0.05, 41.03], [-1.42, 1.5, 39.06], [-4.33, 1.5, 39.06], [-2.88, 2.95, 39.06], [-2.87, 2.95, 36.97], [-2.87, 0.05, 36.96], [-1.42, 1.5, 34.9], [-4.32, 1.49, 34.9], [-2.88, 2.95, 34.88], [-2.88, 2.94, 32.81], [-2.87, 0.04, 32.77], [-1.42, 1.5, 30.54], [-4.32, 1.49, 30.53], [-2.88, 2.95, 30.74]], "relaxed_positions_A": [[-0.0, 0.0, 6.9], [-1.73, 1.73, 7.1], [-4.37, 4.37, 7.04], [-7.25, 1.46, 7.04], [-9.89, 4.08, 7.1], [-11.62, 2.91, 8.65], [-3.01, 5.8, 8.6], [-5.81, 2.91, 8.54], [-8.6, 0.02, 8.6], [-1.34, 4.53, 10.27], [-4.52, 1.35, 10.3], [-7.1, 4.46, 10.3], [-10.28, 1.29, 10.27], [-2.9, 2.9, 11.61], [-8.71, 2.9, 11.61], [-1.31, 1.31, 12.91], [-4.5, 4.5, 12.91], [-7.11, 1.31, 12.91], [-10.31, 4.5, 12.91], [-2.9, 0.0, 14.6], [0.0, 2.9, 14.6], [-8.71, 0.0, 14.6], [-5.81, 2.9, 14.6], [-1.6, 4.21, 16.11], [-4.21, 1.6, 16.11], [-7.41, 4.21, 16.11], [-10.02, 1.6, 16.11], [0.0, 0.0, 17.47], [-5.81, 0.0, 17.47], [-1.6, 1.6, 18.84], [-4.21, 4.21, 18.84], [-7.41, 1.6, 18.84], [-10.02, 4.21, 18.84], [0.0, 2.9, 20.35], [-2.9, 0.0, 20.35], [-5.81, 2.9, 20.35], [-8.71, 0.0, 20.35], [-1.31, 4.5, 22.03], [-4.5, 1.31, 22.03], [-7.11, 4.5, 22.03], [-10.31, 1.31, 22.03], [-2.9, 2.9, 23.34], [-8.71, 2.9, 23.34], [-1.48, 1.41, 24.97], [-4.19, 4.12, 25.2], [-7.24, 1.55, 24.99], [-9.91, 4.27, 25.18], [-3.92, 0.96, 26.13], [-1.07, 4.09, 26.16], [-9.97, 1.25, 26.18], [-6.92, 4.06, 26.07], [-2.85, 0.04, 28.94], [-5.78, 2.96, 28.95], [-8.7, 0.06, 28.97], [-11.59, 2.95, 28.97], [-6.3, 0.56, 27.52], [-5.78, 0.05, 41.18], [-5.77, 2.95, 41.11], [-4.32, 4.41, 39.14], [-7.23, 4.4, 39.14], [-5.78, 0.05, 39.14], [-5.77, 0.05, 37.05], [-5.78, 2.95, 37.04], [-4.32, 4.4, 34.97], [-7.23, 4.4, 34.97], [-5.77, 0.05, 34.96], [-5.78, 0.05, 32.86], [-5.77, 2.95, 32.87], [-4.31, 4.41, 30.55], [-7.22, 4.4, 30.56], [-5.77, 0.04, 30.82], [-11.58, 0.05, 41.18], [-11.58, 2.95, 41.11], [-10.13, 4.41, 39.14], [-1.42, 4.4, 39.14], [-11.59, 0.05, 39.14], [-11.58, 0.05, 37.05], [-11.58, 2.95, 37.04], [-10.13, 4.4, 34.97], [-1.42, 4.4, 34.97], [-11.58, 0.05, 34.96], [-11.59, 0.05, 32.86], [-11.58, 2.95, 32.88], [-10.14, 4.4, 30.56], [-1.42, 4.41, 30.56], [-11.58, 0.05, 30.82], [-8.68, 2.95, 41.18], [-8.68, 0.05, 41.11], [-7.23, 1.5, 39.14], [-10.13, 1.5, 39.14], [-8.68, 2.95, 39.14], [-8.68, 2.95, 37.05], [-8.68, 0.05, 37.04], [-7.23, 1.5, 34.97], [-10.13, 1.5, 34.97], [-8.68, 2.95, 34.96], [-8.68, 2.95, 32.86], [-8.68, 0.05, 32.88], [-7.22, 1.5, 30.57], [-10.13, 1.5, 30.56], [-8.68, 2.96, 30.83], [-2.87, 2.95, 41.18], [-2.87, 0.05, 41.11], [-1.42, 1.5, 39.14], [-4.32, 1.5, 39.14], [-2.87, 2.95, 39.14], [-2.87, 2.95, 37.05], [-2.87, 0.05, 37.04], [-1.42, 1.5, 34.97], [-4.32, 1.5, 34.97], [-2.87, 2.95, 34.96], [-2.86, 2.95, 32.86], [-2.87, 0.04, 32.87], [-1.42, 1.49, 30.55], [-4.31, 1.49, 30.55], [-2.87, 2.95, 30.82]], "largest_force_eV_per_A": 0.071}, "notes_on_the_results": {"warnings": ["AgIn₅Se₈'s bare levels, and so the dipole, are those of its partly filled plane, and may be far from a real surface's. So may the line-up, where the crystals hardly bond.", "The joined cell has rearranged, moving an atom of Se in AgIn₅Se₈ by 2.4 Å, and another search could end elsewhere.", "The crystals have begun to react or mix, and the values include that. These atoms have lost at least half of their shortest bonds to their own crystal, and are bonded to the other: 2 Se of AgIn₅Se₈ (from In to Ti)."]}, "run_times": ["structure search with the learned potential PET-MAD and D3 (116 atoms): 361 s on 16 vCPUs (AMD EPYC).", "r²SCAN+rVV10 potentials and edges of a bulk crystal in our DFT code (14 atoms): 7 s on 16 vCPUs (AMD EPYC).", "HSE06 band edges of a bulk crystal in our DFT code (14 atoms): 17 s on 16 vCPUs (AMD EPYC).", "r²SCAN+rVV10 relaxation of a slab in our DFT code, 5 runs (56 to 116 atoms): 30 to 483 s each on 16 vCPUs (AMD EPYC).", "r²SCAN+rVV10 single point of a slab in our DFT code, 5 runs (56 to 116 atoms): 34 to 635 s each on 16 vCPUs (AMD EPYC, Intel Xeon)."]}